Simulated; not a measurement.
{"series": "Pairs of an interstitial N with a defect between the sites in 4H-SiC, at the charge +1", "what_changes": "the partner", "about": "These values are gathered from the members' own records, and the series may have further members that aren't given here. A pair of members is compared in the methods that have both. The methods disagree on it if two put it in opposite orders, each by more than any stated margin, and it's otherwise too close to tell if one is within that margin. Signs are counted likewise. A percentage is null where the mean size is within the margin. Agreement between methods doesn't show that they're right.", "quantities": [{"quantity": "the relaxation volume with the Fermi level tied to the conduction band's edge, in Å³", "methods_and_checks": ["Plane-wave PAW DFT, from supercells' stresses, with each method on its own lattice. Against measurements, and as a share of their mean size, HSE06 missed the volumes of 12 dopants in Si, Ge, GaAs and diamond by 20% on average, the pressure shifts of 16 levels in Si, Ge, GaAs and InP by 19%, and the traceless dipoles of 6 defects in Si and diamond by 26%, with every clear sign right. Most of those levels' shifts are largely the band's own. No other host was checked, and so no oxide or nitride."], "members": [{"member": "an interstitial C", "HSE06": 18.8, "DD-r²SCAN": 19.0, "r²SCAN": 19.3}, {"member": "an interstitial H", "HSE06": 12.2, "DD-r²SCAN": 12.4, "r²SCAN": 12.6}, {"member": "an interstitial O", "HSE06": 17.7, "DD-r²SCAN": 18.0, "r²SCAN": 18.3}], "agreement": {"margin": 0.7, "all methods": {"on_each_member's_sign": {"agree": 3, "disagree": 0}, "on_each_pair's_order": {"agree": 3, "disagree": 0}}, "DD-r²SCAN against HSE06": {"on_each_member's_sign": {"agree": 3, "disagree": 0}, "on_each_pair's_order": {"agree": 3, "disagree": 0}, "mean_difference": 0.233, "mean_absolute_difference_as_percent_of_the_mean_size": 1.4, "mean_absolute_difference_in_changes_between_members_as_percent_of_their_mean_size": 1.5}, "r²SCAN against HSE06": {"on_each_member's_sign": {"agree": 3, "disagree": 0}, "on_each_pair's_order": {"agree": 3, "disagree": 0}, "mean_difference": 0.5, "mean_absolute_difference_as_percent_of_the_mean_size": 3.1, "mean_absolute_difference_in_changes_between_members_as_percent_of_their_mean_size": 3.0}}}]}